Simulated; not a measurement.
{"formula": "La3As5O12", "space_group": "I-43m", "property": "effective masses", "method": {"name": "r²SCAN without spin–orbit coupling or phonons, as the bare bands' conductivity masses, averaged over each edge's carriers at 300 K", "program": "The DFT code and BoltzTraP2 26.3.1", "known_error": "We have no test on bands as narrow as its holes', whose masses depend strongly on the functional, and whose real carriers often hop as small polarons, while in our tests the electrons' masses of 12 semiconductors were 8% off HSE06's."}, "notes": ["The distance to the next band is the least at one k-point, among the states within 0.1 eV of the edge.", "Coordinates of k are in the reciprocal axes of the conventional cell.", "The remaining notes are on the crystal's structure and ground state.", "The gap in r²SCAN is typically 20 to 30% too narrow, by our tests."], "caution": "The crystal's structure or ground state is in some doubt; see the notes after the results.", "structure": {"cell": {"a": 10.937}, "sites": [["La", "12d", 0.25, 0.5, 0], ["As", "8c", 0.2556, 0.2556, 0.2556], ["As", "12e", 0.2852, 0, 0], ["O", "24g", 0.0883, 0.0883, 0.3854], ["O", "24g", 0.1421, 0.1421, 0.6745]], "relaxed_in": "r²SCAN", "starting_structure": "a guess, made by putting other elements into a known structure and scaling its cell"}, "values": {"electron_mass_mₑ": 1.5, "electron_density_of_states_mass_mₑ": 1.4, "effective_density_of_conduction_states_at_300_K_per_cm3": 4.3e+19, "conduction_bottom_at": "H", "distance_to_the_next_conduction_band_eV": 0.43, "hole_mass_mₑ": 14, "hole_density_of_states_mass_mₑ": 15, "effective_density_of_valence_states_at_300_K_per_cm3": 1.4e+21, "valence_top_at": "near k = (0.2, 0.2, 0.13)", "distance_to_the_next_valence_band_eV": 0.17}, "ground_state": {"method": "r²SCAN", "program": "dft", "energy_above_hull_meV_per_atom": 88, "magnetic_order": "none"}, "notes_on_the_results": {"notes": ["The remaining notes are on the crystal's structure and ground state.", "Another structure of this formula, one built by analogy with a form of Gd₃As₅O₁₂, in space group R3m, lies 14 meV per atom below the crystal."]}, "run_times": {"this_property": ["r²SCAN single point with band energies, 5 runs (40 atoms, 3×3×3 k-mesh): from 9 s (bands at 10 k-points) to 5.1 min (bands at 320 k-points) on 16 vCPUs (AMD EPYC), summing to 12 min.", "r²SCAN single point with band energies (40 atoms, 3×3×3 k-mesh, bands at 1 k-point): 22 s on 4 vCPUs (AMD EPYC).", "BoltzTraP2, band interpolation and Boltzmann transport (40 atoms, 7 bands, 55 irreducible k-points): 3 s on 4 vCPUs (Intel Xeon).", "Together these used 3.1 vCPU-hours."]}}